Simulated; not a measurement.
{"property": "binding of a point defect to a dislocation", "host": "Ta", "host_structure": "bcc", "dislocation": "1/2⟨111⟩ edge dislocation", "burgers_vector": "1/2⟨111⟩, 2.84 Å long", "line": "⟨112⟩", "glide_plane": "{110}", "defect": "interstitial C", "series": ["Interstitials at the 1/2⟨111⟩ edge dislocation in Ta, by defect", "Interstitial C at the dislocations of Ta, by dislocation", "Interstitial C at the 1/2⟨111⟩ edge dislocation in bcc elements, by host"], "definition": "The defect's energy in the perfect crystal less that at its best place found at the core, each over the same cell without it, so that a positive value means attraction. The defect is defined by the atoms added and removed, and may take any shape.", "cell": "A periodic cell of 414 atoms, 8.0 Å long along the line, has two straight dislocations of opposite sign. Each lies 20 Å from the nearest other, and the cell was strained to cancel its mean normal stresses across the line, which leaves shear stresses of up to 0.3 GPa. One dislocation takes the defect.", "method": "Plane-wave PAW DFT in our DFT code, at 0 K, with no vibrations or spin–orbit coupling. Every run has a cutoff of 330 eV (the middle of its fade, and below the program's default for many elements), with our DFT code's larger frozen core for Ta, and Gaussian smearing of 0.25 eV. PBEsol relaxed the structures, at its own lattice. The values in r²SCAN and RPBE are single points on those, scaled to each one's own volume. Each supercell's energy follows our DFT code's search for lower electronic states, magnetic ones included. The reference is a perfect supercell of 216 atoms with the same length along the line. Forces are under 0.02 eV/Å, with the atoms over 11 Å across the line from the defect held, on a 1×1×2 k-mesh that is shifted by a quarter step. Half-shifted meshes of 2×2×8 and 3×3×8 in the two cells, run from the same moments with no new search, change PBEsol's binding by -0.09 eV, which is added to each method's value. They also decide between places within 0.08 eV.", "search": "At the core the learned potential PET-MAD made 88 relaxations, from unlike hollows and other places and from random leaps. DFT relaxed 4 structures: the lowest of those. The perfect crystal was searched likewise, with 1 in DFT.", "known_errors": "This kind of calculation narrowly missed its check against measurements. r²SCAN gave 9 of 13 bindings within a factor of 1.5 (median error 18%), while H in Al, N in Fe, O in Ta and Ag in Al were 36 to 70% too weak. Differences between like cases had 13 of 16 signs right, but a median error of 53%, where 50% was allowed. That covers only the hosts Al, Fe, Ni, Cu, Ag, Ta and W. In a test with embedded-atom potentials, this cell bound a vacancy 8% more strongly in W and 2% more strongly in Fe than a cell over twice as wide. In 5 DFT repeats, a line at least half as long again changed the binding by 0.015 eV (3%) on average. In 11 random cases, a search twice as wide and from another seed changed none by over 0.03 eV (3%). On nine bindings in Al, Cu, Mo and W, eight of them in smaller cells, r²SCAN in VASP differed by 0.012 eV (2%) on average, and by at most 0.035 eV (9%). On 27 in Al, Nb and Ta it differed by 0.029 eV (4%) on average, and most for Fe, whose moments differed too: by 0.12 eV (14%) in Ta, and by 0.23 eV in Nb, where our DFT code found no binding. In 58 tests of r²SCAN, PBEsol and RPBE on small cells, these settings gave forces within 0.5% of those at 600 eV with the default cores.", "binding_energy_eV": {"PBEsol": 0.53, "r²SCAN": 0.45, "RPBE": 0.45}, "agreement": "All find attraction. They span 0.08 eV, or 17% of their mean size.", "by_place": {"about": "PBEsol's binding at each unlike place that it relaxed, on the relaxations' mesh, plus the finer meshes' change of the best place's binding. So the other rows can be 0.1 eV off.", "columns": ["x from the core's middle (Å)", "y", "the clean site's volume (% over the crystal's)", "nearest atoms", "binding (eV)"], "rows": [[-2.1, 0.7, 3.1, "6 Ta at 2.13–2.26 Å", 0.53], [-0.5, 2.8, 7.2, "6 Ta at 2.09–2.28 Å", 0.41], [-6.0, 0.9, 0.7, "6 Ta at 2.08–2.22 Å", 0.33], [3.7, 1.8, 4.4, "6 Ta at 2.08–2.28 Å", 0.3]]}, "structures_in_PBEsol": {"about": "Of the main states. Atoms are given in Å from the guest, with z along the line, and at the core y normal to {110}. The crystal's nearest neighbours are 2.84 Å apart. An interstitial's clean site is the six nearest atoms of the clean cell. A Löwdin charge depends on its basis, and suits only a comparison of the two places.", "clean_core": {"atoms_unlike_the_crystal's_by_common_neighbour_analysis_in_8.04_ang_of_line": {"other": 13}}, "at_the_core": {"ang_from_the_core's_middle": 2.3, "side": "on the glide plane", "clean_site's_Voronoi_volume_percent_over_the_crystal's": 3.1, "nearest_atoms": "6 Ta at 2.13–2.26 Å", "host_atoms_that_moved_over_0.3_bonds": 0, "Lowdin_charge_e": -0.66, "moment_added_to_the_cell_muB": 0.0, "atoms": ["C 0.00 0.00 0.00", "Ta 1.28 -1.52 -0.75", "Ta -1.63 1.20 0.66", "Ta 1.67 1.06 0.79", "Ta -1.42 -1.35 -0.85", "Ta 0.37 1.04 -1.94", "Ta -0.42 -1.28 1.81", "Ta 2.18 -1.46 2.06", "Ta -0.42 3.39 -0.62", "Ta -2.70 1.23 -2.02", "Ta -0.63 1.13 3.36", "Ta 0.42 -1.37 -3.49", "Ta -3.09 -1.10 1.94", "Ta 0.31 -3.80 0.66", "Ta 0.59 3.33 2.09", "Ta 3.86 -1.40 -0.44", "Ta 2.60 3.29 -0.60", "Ta -4.06 -1.04 -0.70"]}, "in_the_perfect_crystal": {"nearest_atoms": "6 Ta at 2.04–2.21 Å", "host_atoms_that_moved_over_0.3_bonds": 0, "Lowdin_charge_e": -0.66, "moment_added_to_the_cell_muB": 0.0, "atoms": ["C 0.00 0.00 0.00", "Ta -1.18 -1.44 -0.84", "Ta 1.18 1.44 0.84", "Ta -1.80 1.11 0.63", "Ta 1.81 -1.11 -0.63", "Ta 0.00 1.12 -1.91", "Ta 0.00 -1.11 1.91", "Ta -2.86 -1.18 1.96", "Ta 2.86 1.18 -1.96", "Ta -0.93 1.18 3.36", "Ta 0.93 -1.18 -3.36", "Ta -0.93 3.50 -0.65", "Ta 0.93 -3.50 0.65", "Ta -2.85 1.14 -2.03", "Ta 2.85 -1.14 2.03", "Ta 1.94 3.58 -0.67", "Ta -1.94 -3.58 0.67", "Ta -3.89 -1.18 -0.69", "Ta 3.89 1.18 0.69", "Ta -0.01 3.57 2.07", "Ta 0.01 -3.57 -2.07", "Ta -1.92 -1.18 -3.47", "Ta 1.92 1.18 3.47"]}}, "run_times": ["PBEsol relaxation of the host alone in the dipole's cell, with a search for lower electronic states, in our DFT code (414 atoms): 88 s on one H200.", "a search of a defect's sites and shapes, with the learned potential PET-MAD, 2 runs (216 to 414 atoms): 147 to 478 s each on 16 vCPUs (AMD EPYC, Intel Xeon).", "PBEsol relaxation of the defect in the dipole's cell, with a search for lower electronic states, in our DFT code, 4 runs (415 atoms): 85 to 90 s each on one H100.", "PBEsol single point of the host alone in the dipole's cell, on a finer mesh, in our DFT code (414 atoms): 34 s on one H100.", "PBEsol single point of the defect in the dipole's cell, on a finer mesh, in our DFT code (415 atoms): 35 s on one H100.", "r²SCAN single point of the defect in the dipole's cell, with a search for lower electronic states, in our DFT code (415 atoms): 120 s on one H100.", "r²SCAN single point of the host alone in the dipole's cell, with a search for lower electronic states, in our DFT code (414 atoms): 118 s on one H100.", "RPBE single point of the defect in the dipole's cell, with a search for lower electronic states, in our DFT code (415 atoms): 67 s on one H100.", "RPBE single point of the host alone in the dipole's cell, with a search for lower electronic states, in our DFT code (414 atoms): 64 s on one H200.", "PBEsol relaxation of the host alone in the perfect supercell, with a search for lower electronic states, in our DFT code (216 atoms): 687 s on 16 vCPUs (AMD EPYC).", "PBEsol relaxation of the defect in the perfect supercell, with a search for lower electronic states, in our DFT code (217 atoms): 32 s on one H100.", "PBEsol single point of the host alone in the perfect supercell, on a finer mesh, in our DFT code (216 atoms): 20 s on one H200.", "PBEsol single point of the defect in the perfect supercell, on a finer mesh, in our DFT code (217 atoms): 23 s on one H100.", "r²SCAN single point of the defect in the perfect supercell, with a search for lower electronic states, in our DFT code (217 atoms): 40 s on one H100.", "r²SCAN single point of the host alone in the perfect supercell, with a search for lower electronic states, in our DFT code (216 atoms): 1,145 s on 16 vCPUs (AMD EPYC).", "RPBE single point of the defect in the perfect supercell, with a search for lower electronic states, in our DFT code (217 atoms): 28 s on one H100.", "RPBE single point of the host alone in the perfect supercell, with a search for lower electronic states, in our DFT code (216 atoms): 814 s on 16 vCPUs (AMD EPYC)."]}